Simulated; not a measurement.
{"formula": "KRaCuF6", "space_group": "P312", "property": "refractive index and optical absorption", "method": {"name": "r²SCAN by independent particles, moved to HSE06's gap, without excitons, local fields, phonons or spin–orbit coupling", "program": "dft", "known_error": "We have no test on magnets, and in our tests on 54 other crystals with direct gaps over 1.2 eV, it missed the refractive index measured below the gap by 3% on average."}, "notes": ["In a magnet one shift for all transitions is crude, and those within an ion's own shell, which colour many such crystals, are missing.", "Spin–orbit coupling, which is left out, narrows the band gap by an estimated 0.08 eV, and may move the onsets by as much.", "The onsets share the error of HSE06's gap. In our tests on 44 magnetic insulators of 3d metals, HSE06 missed the measured gap, mostly an edge of absorption, by 0.7 eV on average, and was usually too wide.", "The remaining notes are on the crystal's structure and ground state.", "Nearly all the compounds of Ra from which the hull is built are copies of like elements' compounds, so a missing competing phase is likelier than usual.", "r²SCAN can choose the wrong magnetic order, or give one to a crystal that really has none."], "caution": "The crystal's structure or ground state is in some doubt; see the notes after the results.", "values": {"refractive_index_at_long_wavelengths": 1.52, "electronic_permittivity": 2.3, "refractive_index_at_589_nm": 1.54, "birefringence_at_long_wavelengths": 0.001, "birefringence_at_589_nm": 0.001, "abbe_number": 28, "onset_of_direct_absorption_at_1_per_μm_eV": 4.29, "onset_above_band_gap_eV": 0.01, "onset_of_direct_absorption_at_10_per_μm_eV": 4.29, "direct_absorption_at_589_nm_per_μm": 0, "efficiency_of_an_ideal_solar_cell_0.5_μm_thick_by_direct_absorption_percent": 0.0}, "structure": {"cell": {"a": 5.979, "c": 5.317}, "sites": [["K", "1a", 0, 0, 0], ["Ra", "1d", "1/3", "2/3", 0.5], ["Cu", "1e", "2/3", "1/3", 0], ["F", "6l", 0.4125, 0.0686, 0.2067]], "relaxed_in": "r²SCAN", "starting_structure": "a guess, made by putting other elements into a known structure and scaling its cell"}, "ground_state": {"method": "r²SCAN", "program": "dft", "energy_above_hull_meV_per_atom": 63, "magnetic_order": "antiferromagnetic"}, "notes_on_the_results": {"notes": ["Every transition is moved up by 1.97 eV, which makes the least direct gap 4.29 eV, as in HSE06. That is also its band gap, to within 0.02 eV.", "The transition across r²SCAN's least direct gap is weak: its Kane energy 2|p|²/m is 0.03 eV, as a mean over polarisations (0.00 across c and 0.08 along c). Several states lie at each end, and the Kane energy is summed over those at one end. The first transition at that point whose mean Kane energy is 1 eV or more lies 2.33 eV higher. But absorption is strong just above that gap, so the transition across the least direct gap doesn't describe the edge.", "Up to 11 eV, the mean ε₂, smoothed by 0.1 eV, has peaks of 2.8 at 5.2 eV and 6.2 at 6.6 eV.", "The remaining notes are on the crystal's structure and ground state.", "Without a U, the gap in r²SCAN of a compound with moments on an open d shell can be several times too narrow."]}, "run_times": {"this_property": ["HSE06 single point with band energies (18 atoms, 18 k-points, bands at 4 k-points, spin-polarised): 30 s on 32 vCPUs (AMD EPYC).", "r²SCAN single point with independent-particle optics, 2 runs (18 atoms, 150 k-points, spin-polarised): 17 s (1 k-point for the optics, 39 empty bands) and 3.3 min (75 empty bands, k·p interpolation between the k-points) on 16 vCPUs (AMD EPYC).", "Together these used 74 vCPU-minutes."]}}